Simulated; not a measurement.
{"step": "Al(Me-amd)Cl2* → AlCl2* + Me-amd*", "abbreviations": {"Me-amd": "N,N'-dimethylacetamidinate, C4H9N2"}, "face": "Ni₂Al₃(10-11)", "method": "r²SCAN+rVV10 single points in two plane-wave PAW programs, our DFT code and VASP 6.6.1 (at 600 eV, mostly on its GW or hard potentials, with real-space projectors and from a rough start in RPBE), on a saddle and the minima on its two sides, as rev-vdW-DF2 made them from a learned potential's path. They share the slab of 90 atoms, the k-mesh and the smearing. Both values are without spin, so that they can be compared. rev-vdW-DF2 found no moment at the saddle, though r²SCAN may have a lower, magnetic state. The minima needn't be the lowest states of the reactants and products, and a star marks what is adsorbed. This tests the programs, and says nothing of the functional's own error.", "bonded": {"before": "Al to 2 Al; N to 1 Al (×2); Cl to 1 Al", "top": "Al to 1 Al; N to 1 Al (×2); Cl to 1 Al", "after": "Al to 1 Al; N to 1 Al (×2); Cl to 1 Al"}, "top_above_the_minimum_before_it_eV": {"our DFT code": 0.069, "VASP": 0.063, "difference": "0.006 eV, of values near zero"}, "top_above_the_minimum_after_it_eV": {"our DFT code": 0.013, "VASP": 0.015, "difference": "0.002 eV, of values near zero"}, "run_times": ["r²SCAN+rVV10 single point on a slab in our DFT code, with a search for lower electronic states, 3 runs (108 atoms): 295 to 523 s each on 16 vCPUs (Intel Xeon)."]}